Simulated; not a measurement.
{"series": "Defects on a site of Zr in monoclinic ZrO2, at the charge -2", "what_changes": "the guest", "about": "These values are gathered from the members' own records, and the series may have further members that aren't given here. A pair of members is compared in the methods that have both. The methods disagree on it if two put it in opposite orders, each by more than any stated margin, and it's otherwise too close to tell if one is within that margin. Signs are counted likewise. A percentage is null where the mean size is within the margin. Agreement between methods doesn't show that they're right.", "quantities": [{"quantity": "the relaxation volume with the Fermi level tied to the valence band's edge, in Å³", "methods_and_checks": ["Plane-wave PAW DFT, from supercells' stresses, with each method on its own lattice. Against measurements, and as a share of their mean size, HSE06 missed the volumes of 12 dopants in Si, Ge, GaAs and diamond by 20% on average, the pressure shifts of 16 levels in Si, Ge, GaAs and InP by 19%, and the traceless dipoles of 6 defects in Si and diamond by 26%, with every clear sign right. Most of those levels' shifts are largely the band's own. No other host was checked, and so no oxide or nitride."], "members": [{"member": "Ag on a site of Zr", "HSE06": 6.1, "DD-r²SCAN": 6.4, "r²SCAN": 6.5}, {"member": "Ba on a site of Zr", "HSE06": 19.1, "DD-r²SCAN": 18.6, "r²SCAN": 18.8}, {"member": "Be on a site of Zr", "HSE06": 2.9, "DD-r²SCAN": 6.1, "r²SCAN": 5.6}, {"member": "Ca on a site of Zr", "HSE06": 7.8, "DD-r²SCAN": 9.3, "r²SCAN": 9.1}, {"member": "Cd on a site of Zr", "HSE06": 7.1, "DD-r²SCAN": 8.3, "r²SCAN": 8.2}, {"member": "Co on a site of Zr", "HSE06": 0.9, "DD-r²SCAN": 2.9, "r²SCAN": 2.3}, {"member": "Cr on a site of Zr", "HSE06": 3.0, "DD-r²SCAN": 3.9, "r²SCAN": 3.6}, {"member": "Cu on a site of Zr", "HSE06": 1.9, "DD-r²SCAN": 2.4, "r²SCAN": 2.2}, {"member": "Fe on a site of Zr", "HSE06": 1.8, "DD-r²SCAN": 3.7, "r²SCAN": 3.1}, {"member": "Ge on a site of Zr", "HSE06": 8.8, "DD-r²SCAN": 12.3, "r²SCAN": 11.7}, {"member": "Hg on a site of Zr", "HSE06": 9.3, "DD-r²SCAN": 10.2, "r²SCAN": 10.2}, {"member": "Mg on a site of Zr", "HSE06": 0.5, "DD-r²SCAN": 2.4, "r²SCAN": 2.2}, {"member": "Mn on a site of Zr", "HSE06": 3.1, "DD-r²SCAN": 4.8, "r²SCAN": 4.2}, {"member": "Ni on a site of Zr", "HSE06": 0.5, "DD-r²SCAN": 2.6, "r²SCAN": 2.1}, {"member": "Pb on a site of Zr", "HSE06": 15.6, "DD-r²SCAN": 16.5, "r²SCAN": 16.5, "HSEsol": 17.2}, {"member": "Pd on a site of Zr", "HSE06": 4.2, "DD-r²SCAN": 4.5, "r²SCAN": 4.6}, {"member": "Pt on a site of Zr", "HSE06": 4.7, "DD-r²SCAN": 5.2, "r²SCAN": 5.4}, {"member": "Sn on a site of Zr", "HSE06": 13.7, "DD-r²SCAN": 16.1, "r²SCAN": 15.5, "HSEsol": 16.6}, {"member": "Sr on a site of Zr", "HSE06": 13.4, "DD-r²SCAN": 14.5, "r²SCAN": 14.3}, {"member": "Ti on a site of Zr", "HSE06": 2.0, "DD-r²SCAN": 4.7, "r²SCAN": 3.0}, {"member": "Zn on a site of Zr", "HSE06": 1.4, "DD-r²SCAN": 3.0, "r²SCAN": 2.8}], "agreement": {"margin": 0.7, "all methods": {"on_each_member's_sign": {"agree": 19, "disagree": 0, "too_close_to_tell": 2}, "on_each_pair's_order": {"agree": 175, "disagree": 3, "too_close_to_tell": 32}}, "DD-r²SCAN against HSE06": {"on_each_member's_sign": {"agree": 19, "disagree": 0, "too_close_to_tell": 2}, "on_each_pair's_order": {"agree": 176, "disagree": 3, "too_close_to_tell": 31}, "mean_difference": 1.46, "mean_absolute_difference_as_percent_of_the_mean_size": 24.7, "mean_absolute_difference_in_changes_between_members_as_percent_of_their_mean_size": 19.4}, "r²SCAN against HSE06": {"on_each_member's_sign": {"agree": 19, "disagree": 0, "too_close_to_tell": 2}, "on_each_pair's_order": {"agree": 182, "disagree": 1, "too_close_to_tell": 27}, "mean_difference": 1.15, "mean_absolute_difference_as_percent_of_the_mean_size": 19.3, "mean_absolute_difference_in_changes_between_members_as_percent_of_their_mean_size": 13.9}, "HSEsol against HSE06": {"on_each_member's_sign": {"agree": 2, "disagree": 0}, "on_each_pair's_order": {"agree": 0, "disagree": 0, "too_close_to_tell": 1}, "mean_difference": 2.25, "mean_absolute_difference_as_percent_of_the_mean_size": 15.4, "mean_absolute_difference_in_changes_between_members_as_percent_of_their_mean_size": 68.4}}}]}